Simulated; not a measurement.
{"material": "Fddd TiSi₂(001) on P-3m1 HfS₂(0001)", "family": "metals on semiconductors and insulators", "design": {"substrate": "HfS2", "film": "TiSi2", "fit": 1}, "method": "One abrupt interface between two stoichiometric slabs in vacuum, at 0 K, with the film strained to the substrate. Indices are on the axes of each space group's standard setting. Each crystal was relaxed beforehand in r²SCAN+rVV10 in VASP. The learned potential PET-MAD ranked its faces and endings, and with D3 chose the arrangement, and but for magnetic metals and some other magnets set the film's thinning and inner displacements and each slab's far face, which DFT holds as they are. r²SCAN+rVV10 in our DFT code (PAW, 480 eV, dipole correction) relaxed up to 6 Å on each side of the interface, and the same atoms of each slab alone, for up to three pairs of endings. The values are those of the pair with the highest work of separation less the cost of its two cuts, which is the potential's less what the bare slabs gain in DFT. Band edges are those of the unstrained bulk crystals in HSE06, plus any spin–orbit shift from r²SCAN in VASP, lined up by the atoms' potentials in each slab's middle, and followed to the interface along any field there.", "check_against_measurements": {"summary": "The barriers were compared with published measurements on 249 pairs, whatever face was measured and with a pair's two barriers related by its measured gap, and were 0.45 eV off for electrons and 0.53 for holes (root mean square), with the largest misses on wide gaps. Their differences between two substrates under one metal beat predicting none, though for electrons only narrowly without the gaps of over 5 eV, but those between two metals on one substrate didn't: they were 0.44 eV off against 0.38, though 70% of those measured at 0.2 eV or more had the right sign. The works were compared with those of 62 pairs, mostly from liquid drops on ceramics or glass and then raised by 28% (the median by which the solid metals' calculated surface energies exceed their liquids' measured surface tensions), and were 0.76 J/m² too high on average, most of all on nitrides, SiC and diamond, and their differences were worse than predicting none (1.04 against 0.54 J/m²). The dipole is unchecked. Where two metals' barriers were calculated to differ by 0.65 eV or more, the measured difference was typically a third of that, so a ranking of metals is the calculation's, and may not hold in real contacts. The 25 electron barriers that were calculated at 0.6 eV or less, with 1.5 eV or more for holes, were 0.5 eV too low on average. About a fifth of the library was added after this comparison: most of its magnets, ordered alloys and semimetals, every crystal of over 24 atoms, and those with Pr, Nd or a noble gas. Eleven electron barriers with those metals, seven of them Cr's, were then 0.77 eV off, or 0.43 without Cr on BN, which was 2.2 eV too low. Three more were stopped unfinished.", "properties": {"electron barrier": {"bar": "missed, with an error in a change of substrate of 0.63 eV, against a bar of 0.40 and 1.31 for predicting no change", "least_change_taken_as_resolved": "0.65 eV"}, "hole barrier": {"bar": "missed, with an error in a change of substrate of 0.80 eV, against a bar of 0.40 and 1.71 for predicting no change", "least_change_taken_as_resolved": "0.8 eV"}}, "failed": {"a barrier's change between two metals on one substrate": "an error of 0.44 eV, against a bar of 0.40 and 0.38 for predicting no change", "work of separation": "an error in a change of 1.04 J/m², against a bar of 0.45 and 0.54 for predicting no change"}}, "known_limit": "Against measurements of liquid metals on crystals with a gap, this method's works of separation did worse than predicting no change. They are those of ideal, clean faces, and can be many times the measured ones, above all on diamond, SiC and nitrides.", "warnings": ["Nothing tests how far the two crystals would react in time, or whether this interface could be grown. Other faces, endings or oxygen contents can give very different values."], "caution": "Some of these results are doubtful; see the notes after them.", "substrate": {"formula": "HfS2", "space_group": "P-3m1", "lattice_lengths_A": [3.63, 3.63, 5.885], "face": "(0001)", "cells_in_the_ending": 1, "outer_planes_before_relaxing": "S, Hf at 1.4 Å, S at 2.9 Å", "on_the_relaxed_bare_face": "each element's outermost atom lies at a depth of 0.0 Å for S and 1.4 Å for Hf", "hse06_gap_eV": 1.85, "r2scan_rvv10_gap_without_spin_orbit_coupling_eV": 1.33, "spin_orbit_coupling_included": true, "bare_ionisation_energy_eV": 6.81, "bare_electron_affinity_eV": 4.96}, "film": {"formula": "TiSi2", "space_group": "Fddd", "lattice_lengths_A": [4.777, 8.226, 8.508], "face": "(001)", "cells_in_the_ending": 1, "outer_planes_before_relaxing": "TiSi₂, TiSi₂ at 2.1 Å", "on_the_relaxed_bare_face": "each element's outermost atom lies at a depth of 0.0 Å for Si and 0.0 Å for Ti", "note": "The lattice lengths are the unstrained crystal's, and the bare levels the strained film's.", "bare_work_function_eV": 3.63}, "fit": "4 cells of TiSi₂(001) on 7 of HfS₂(0001), with [100] along [5-4-10], in 79.9 Å² and 156 atoms; the film is strained by +1.1% and +0.5% in the plane and +0.0% along its normal", "values": {"electron_barrier_eV": 0.23, "hole_barrier_eV": 1.62, "work_of_separation_J_per_m2": 0.79, "shortest_distance_across_A": 2.55, "interface_dipole_eV": -1.56}, "standard_errors": {"electron_barrier_eV": 0.2, "hole_barrier_eV": 0.2, "interface_dipole_eV": 0.2}, "definitions": {"electron_barrier_eV": "The substrate's conduction edge less the Fermi level.", "hole_barrier_eV": "The Fermi level less the substrate's valence edge.", "work_of_separation_J_per_m2": "The energy to part the interface into two relaxed slabs, with the film still strained.", "shortest_distance_across_A": "The shortest distance between an atom of the substrate and one of the film.", "interface_dipole_eV": "How far joining raises the film's levels against the substrate's, from where a common vacuum level puts them.", "standard_errors": "Rough allowances for tied endings, a field in a slab, charge in r²SCAN's bands or a semimetal's gap on the k-mesh. They aren't statistical, and leave out the method's own error."}, "search": ["the learned potential PET-MAD, with D3's dispersion, relaxed 32 placings, and has a work of separation of 0.94 J/m² for this one", "HfS₂ ends, before relaxing and in one cell of its face, in S, Hf at 1.4 Å, S at 2.9 Å", "TiSi₂ ends, before relaxing and in one cell of its face, in TiSi₂, TiSi₂ at 2.1 Å"], "other_endings": [], "bonding": "shortest distance across 2.55 Å (Ti–S, the film's atom first); contacts within 1.17 times their covalent radii and 0.7 Å of both atoms' shortest: Ti–S 5.0 per nm² at 2.55–3.00 Å", "structure": {"cell_A": [[-1.815, 9.431, 0.0], [-7.26, -6.287, 0.0], [0.0, 0.0, 48.0]], "symbols": "S Hf S S Hf S S Hf S S Hf S S Hf S S Hf S S Hf S S Hf S S Hf S S Hf S S Hf S S Hf S S Hf S S Hf S S Hf S S Hf S S Hf S S Hf S S Hf S S Hf S S Hf S S Hf S S Hf S S Hf S S Hf S S Hf S S Hf S S Hf S Ti Si Si Ti Si Si Ti Si Si Ti Si Si Ti Si Si Ti Si Si Ti Si Si Ti Si Si Ti Si Si Ti Si Si Ti Si Si Ti Si Si Ti Si Si Ti Si Si Ti Si Si Ti Si Si Ti Si Si Ti Si Si Ti Si Si Ti Si Si Ti Si Si Ti Si Si Ti Si Si Ti Si Si", "substrate_atoms": 84, "positions_from_the_learned_potential_A": [[-3.63, -2.1, 7.22], [-5.45, -3.16, 8.66], [-5.45, -1.06, 10.09], [-3.63, -2.1, 13.1], [-5.44, -3.14, 14.54], [-5.44, -1.05, 15.98], [-3.63, -2.1, 18.99], [-5.44, -3.14, 20.42], [-5.44, -1.05, 21.86], [-3.61, -2.1, 24.81], [-5.45, -3.15, 26.18], [-5.48, -1.02, 27.62], [-5.45, 1.04, 7.22], [-7.27, -0.01, 8.66], [-7.26, 2.09, 10.09], [-5.44, 1.05, 13.1], [-7.26, 0.0, 14.54], [-7.26, 2.1, 15.98], [-5.44, 1.05, 18.99], [-7.26, 0.0, 20.42], [-7.26, 2.1, 21.86], [-5.41, 1.09, 24.76], [-7.25, -0.02, 26.07], [-7.27, 1.98, 27.62], [-1.82, 1.04, 7.22], [-3.64, -0.01, 8.66], [-3.63, 2.09, 10.09], [-1.81, 1.05, 13.1], [-3.63, 0.0, 14.54], [-3.63, 2.1, 15.98], [-1.81, 1.05, 18.99], [-3.63, 0.0, 20.42], [-3.63, 2.1, 21.86], [-1.82, 1.06, 24.81], [-3.63, 0.01, 26.19], [-3.72, 2.08, 27.77], [-3.63, 4.18, 7.22], [-5.45, 3.13, 8.66], [-5.45, 5.23, 10.09], [-3.63, 4.19, 13.1], [-5.44, 3.14, 14.54], [-5.44, 5.24, 15.98], [-3.63, 4.19, 18.99], [-5.44, 3.14, 20.42], [-5.44, 5.24, 21.86], [-3.62, 4.19, 24.89], [-5.48, 3.15, 26.24], [-5.48, 5.34, 27.74], [-7.26, 4.18, 7.22], [-1.82, 9.42, 8.66], [-7.26, -4.2, 10.09], [-7.26, 4.19, 13.1], [0.0, 0.0, 14.54], [-7.26, -4.19, 15.98], [-7.26, 4.19, 18.99], [0.0, 0.0, 20.42], [-7.26, -4.19, 21.86], [-7.24, 4.19, 24.78], [-9.05, 3.12, 26.18], [-7.2, -4.28, 27.74], [-7.26, -2.1, 7.22], [-1.82, 3.13, 8.66], [-1.82, 5.23, 10.09], [-7.26, -2.1, 13.1], [-1.81, 3.14, 14.54], [-1.81, 5.24, 15.98], [-7.26, -2.1, 18.99], [-1.81, 3.14, 20.42], [-1.81, 5.24, 21.86], [-7.31, -2.18, 24.79], [-1.83, 3.1, 26.29], [-1.73, 5.23, 27.72], [-1.82, 7.33, 7.22], [-3.64, 6.27, 8.66], [-1.82, -1.06, 10.09], [-1.81, 7.33, 13.1], [-3.63, 6.29, 14.54], [-1.81, -1.05, 15.98], [-1.81, 7.33, 18.99], [-3.63, 6.29, 20.42], [-1.81, -1.05, 21.86], [-1.86, 7.32, 24.75], [-3.61, 6.32, 26.25], [-1.78, -0.99, 27.73], [-3.04, 3.42, 40.78], [-2.23, 6.13, 40.77], [-4.77, 5.43, 40.76], [-1.23, 5.0, 38.7], [-3.03, 7.11, 38.66], [-3.97, 4.45, 38.66], [-3.5, 5.78, 36.56], [-6.25, 5.26, 36.57], [-8.0, 0.01, 36.57], [-5.31, 4.2, 34.49], [-2.55, 4.74, 34.48], [-4.44, 6.83, 34.47], [-3.03, 3.41, 32.41], [-2.15, 6.04, 32.38], [-4.86, 5.53, 32.39], [-3.94, -2.95, 30.19], [-3.04, 6.97, 30.33], [-4.0, 4.51, 30.37], [-5.77, -4.44, 40.78], [-4.95, -1.73, 40.77], [-7.49, -2.43, 40.76], [-3.95, -2.86, 38.7], [-5.75, -0.75, 38.66], [-6.69, -3.4, 38.66], [-6.22, -2.08, 36.56], [-1.72, 3.69, 36.57], [-3.46, -1.56, 36.57], [-0.77, 2.64, 34.48], [-5.28, -3.12, 34.45], [-7.15, -1.01, 34.45], [-5.77, -4.42, 32.34], [-4.87, -1.83, 32.34], [-7.59, -2.31, 32.38], [-1.29, 5.0, 30.22], [-5.63, -0.88, 30.15], [-6.75, -3.21, 30.31], [-6.67, 0.28, 40.78], [-5.86, 2.99, 40.77], [-8.4, 2.28, 40.76], [-4.86, 1.85, 38.7], [-6.66, 3.96, 38.66], [-7.6, 1.31, 38.66], [-7.13, 2.64, 36.56], [-2.62, 8.41, 36.57], [-4.37, 3.16, 36.57], [-1.68, 7.36, 34.48], [-6.2, 1.57, 34.45], [-8.06, 3.69, 34.45], [-6.68, 0.28, 32.28], [-5.75, 2.86, 32.39], [-8.49, 2.41, 32.33], [-0.35, 0.32, 30.11], [-6.61, 3.78, 30.38], [-7.77, 1.4, 30.23], [-2.14, -1.29, 40.78], [-1.32, 1.42, 40.77], [-3.86, 0.71, 40.76], [-0.32, 0.28, 38.7], [-2.12, 2.39, 38.66], [-3.06, -0.26, 38.66], [-2.59, 1.07, 36.56], [-5.35, 0.55, 36.57], [-7.09, -4.7, 36.57], [-4.4, -0.51, 34.48], [-1.64, 0.01, 34.47], [-3.54, 2.1, 34.48], [-2.15, -1.3, 32.36], [-1.22, 1.29, 32.37], [-3.93, 0.82, 32.37], [-4.8, 1.88, 30.17], [-2.05, 2.33, 30.36], [-3.14, -0.19, 30.33]], "relaxed_positions_A": [[-3.63, -2.1, 7.22], [-5.45, -3.16, 8.66], [-5.45, -1.06, 10.09], [-3.63, -2.1, 13.1], [-5.44, -3.14, 14.54], [-5.44, -1.05, 15.98], [-3.63, -2.1, 18.99], [-5.44, -3.14, 20.42], [-5.44, -1.05, 21.86], [-3.65, -2.11, 24.8], [-5.52, -3.15, 26.17], [-5.52, -1.03, 27.62], [-5.45, 1.04, 7.22], [-7.27, -0.01, 8.66], [-7.26, 2.09, 10.09], [-5.44, 1.05, 13.1], [-7.26, 0.0, 14.54], [-7.26, 2.1, 15.98], [-5.44, 1.05, 18.99], [-7.26, 0.0, 20.42], [-7.26, 2.1, 21.86], [-5.47, 1.09, 24.76], [-7.28, -0.02, 26.08], [-7.34, 1.98, 27.62], [-1.82, 1.04, 7.22], [-3.64, -0.01, 8.66], [-3.63, 2.09, 10.09], [-1.81, 1.05, 13.1], [-3.63, 0.0, 14.54], [-3.63, 2.1, 15.98], [-1.81, 1.05, 18.99], [-3.63, 0.0, 20.42], [-3.63, 2.1, 21.86], [-1.88, 1.04, 24.78], [-3.69, -0.0, 26.19], [-3.76, 2.08, 27.77], [-3.63, 4.18, 7.22], [-5.45, 3.13, 8.66], [-5.45, 5.23, 10.09], [-3.63, 4.19, 13.1], [-5.44, 3.14, 14.54], [-5.44, 5.24, 15.98], [-3.63, 4.19, 18.99], [-5.44, 3.14, 20.42], [-5.44, 5.24, 21.86], [-3.68, 4.18, 24.87], [-5.52, 3.15, 26.26], [-5.55, 5.34, 27.75], [-7.26, 4.18, 7.22], [-1.82, 9.42, 8.66], [-7.26, -4.2, 10.09], [-7.26, 4.19, 13.1], [0.0, 0.0, 14.54], [-7.26, -4.19, 15.98], [-7.26, 4.19, 18.99], [0.0, 0.0, 20.42], [-7.26, -4.19, 21.86], [-7.28, 4.19, 24.76], [-9.11, 3.11, 26.15], [-7.27, -4.3, 27.69], [-7.26, -2.1, 7.22], [-1.82, 3.13, 8.66], [-1.82, 5.23, 10.09], [-7.26, -2.1, 13.1], [-1.81, 3.14, 14.54], [-1.81, 5.24, 15.98], [-7.26, -2.1, 18.99], [-1.81, 3.14, 20.42], [-1.81, 5.24, 21.86], [-7.38, -2.17, 24.78], [-1.88, 3.08, 26.26], [-1.8, 5.2, 27.73], [-1.82, 7.33, 7.22], [-3.64, 6.27, 8.66], [-1.82, -1.06, 10.09], [-1.81, 7.33, 13.1], [-3.63, 6.29, 14.54], [-1.81, -1.05, 15.98], [-1.81, 7.33, 18.99], [-3.63, 6.29, 20.42], [-1.81, -1.05, 21.86], [-1.91, 7.28, 24.75], [-3.68, 6.29, 26.26], [-1.84, -1.0, 27.71], [-3.01, 3.42, 40.86], [-2.19, 6.14, 40.85], [-4.74, 5.43, 40.85], [-1.2, 5.0, 38.78], [-2.99, 7.11, 38.74], [-3.94, 4.46, 38.74], [-3.46, 5.78, 36.64], [-6.22, 5.27, 36.65], [-7.96, 0.02, 36.65], [-5.27, 4.21, 34.56], [-2.51, 4.74, 34.56], [-4.4, 6.84, 34.55], [-3.0, 3.42, 32.45], [-2.1, 6.04, 32.44], [-4.81, 5.53, 32.44], [-3.89, -2.99, 30.21], [-2.98, 6.98, 30.39], [-3.98, 4.5, 30.42], [-5.73, -4.43, 40.86], [-4.92, -1.72, 40.85], [-7.46, -2.43, 40.85], [-3.92, -2.86, 38.78], [-5.72, -0.75, 38.74], [-6.66, -3.4, 38.74], [-6.18, -2.07, 36.64], [-1.68, 3.69, 36.65], [-3.43, -1.56, 36.65], [-0.74, 2.64, 34.55], [-5.25, -3.13, 34.53], [-7.12, -1.0, 34.52], [-5.73, -4.43, 32.36], [-4.82, -1.83, 32.39], [-7.56, -2.3, 32.44], [-1.27, 5.0, 30.22], [-5.54, -0.91, 30.19], [-6.75, -3.2, 30.35], [-6.64, 0.28, 40.86], [-5.82, 2.99, 40.85], [-8.37, 2.29, 40.85], [-4.83, 1.86, 38.78], [-6.62, 3.97, 38.74], [-7.57, 1.31, 38.74], [-7.09, 2.64, 36.64], [-2.59, 8.41, 36.65], [-4.33, 3.16, 36.65], [-1.65, 7.36, 34.55], [-6.16, 1.56, 34.52], [-8.03, 3.7, 34.53], [-6.63, 0.28, 32.28], [-5.71, 2.86, 32.45], [-8.45, 2.4, 32.4], [-0.31, 0.36, 30.19], [-6.54, 3.75, 30.4], [-7.73, 1.47, 30.26], [-2.1, -1.29, 40.86], [-1.29, 1.42, 40.85], [-3.83, 0.71, 40.85], [-0.29, 0.28, 38.78], [-2.09, 2.4, 38.74], [-3.03, -0.26, 38.74], [-2.55, 1.07, 36.64], [-5.31, 0.55, 36.65], [-7.06, -4.7, 36.65], [-4.37, -0.51, 34.54], [-1.61, 0.01, 34.55], [-3.5, 2.11, 34.56], [-2.11, -1.28, 32.4], [-1.2, 1.32, 32.43], [-3.91, 0.82, 32.43], [-4.73, 1.9, 30.22], [-1.99, 2.36, 30.4], [-3.07, -0.13, 30.36]], "largest_force_eV_per_A": 0.031}, "notes_on_the_results": {"warnings": ["The Fermi level has reached r²SCAN's own conduction band, whose carriers hold it back, so the barriers are less sure. The edges are read just behind the relaxed atoms."]}, "run_times": ["structure search with the learned potential PET-MAD and D3 (156 atoms): 208 s on 16 vCPUs (AMD EPYC).", "r²SCAN+rVV10 potentials and edges of a bulk crystal in our DFT code (3 atoms): 5 s on 16 vCPUs (AMD EPYC).", "HSE06 band edges of a bulk crystal in our DFT code (3 atoms): 8 s on 16 vCPUs (AMD EPYC).", "r²SCAN+rVV10 relaxation of a slab in our DFT code, 3 runs (72 to 156 atoms): 29 to 576 s each on 16 vCPUs (AMD EPYC, Intel Xeon).", "r²SCAN+rVV10 single point of a slab in our DFT code, 3 runs (72 to 156 atoms): 35 to 400 s each on 16 vCPUs (AMD EPYC, Intel Xeon)."]}